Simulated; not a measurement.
{"formula": "La16Mg3Ni4Al", "space_group": "R3m", "property": "plasma frequency and Fermi velocity", "method": {"name": "r²SCAN", "program": "The DFT code and BoltzTraP2 26.3.1", "known_error": "In our tests on 28 metals, its plasma frequencies missed the measured ones by 13% in the median and were mostly too high, most of all in the magnets Fe and FeSn, at 1.7 and 2.6 times the measured."}, "notes": ["BoltzTraP2 interpolated the bands from 1652 irreducible k-points. The sums over the Fermi surface are at 300 K, without spin–orbit coupling. The plasma frequency is Drude's, unscreened. All electrons are taken to have one mean free path λ, which isn't calculated. Correlations that make electrons heavier are left out."], "values": {"plasma_frequency_eV": 1.31, "rms_fermi_velocity_1e5_m_per_s": 1.37, "resistivity_times_mean_free_path_1e-16_ohm_m2": 42.8, "lowest_plasma_frequency_eV": 1.28, "highest_plasma_frequency_eV": 1.33, "resistivity_times_mean_free_path_along_best_axis_1e-16_ohm_m2": 41.6, "resistivity_times_mean_free_path_along_worst_axis_1e-16_ohm_m2": 45.4}, "structure": {"cell": {"a": 10.049, "c": 24.628}, "sites": [["La", "3a", 0, 0, 0], ["La", "9b", 0.123, 0.877, 0.6604], ["La", "9b", 0.1298, 0.8702, 0.4108], ["La", "9b", 0.2051, 0.7949, 0.7929], ["La", "9b", 0.2071, 0.7929, 0.9494], ["La", "9b", 0.2074, 0.7926, 0.2], ["Mg", "9b", 0.2314, 0.7686, 0.536], ["Ni", "3a", 0, 0, 0.2038], ["Ni", "9b", 0.1438, 0.8562, 0.059], ["Al", "3a", 0, 0, 0.7658]], "relaxed_in": "r²SCAN", "starting_structure": "a guess, made by putting other elements into another crystal's structure, and relaxing or resizing it with learned potentials"}, "ground_state": {"method": "r²SCAN", "program": "dft", "energy_above_hull_meV_per_atom": 9, "magnetic_order": "none"}, "notes_on_the_results": {"notes": ["The plasma frequency is 1.33 eV in the ab plane and 1.28 along c, with a root mean square of 1.31. On their own k-mesh, these sums have 1.05 states per eV and atom at the Fermi level.", "The resistivity times λ is 41.6 × 10⁻¹⁶ Ω m² in the ab plane and 45.4 along c, with a harmonic mean of 42.8."]}, "run_times": {"this_property": ["r²SCAN single point with band energies, 13 runs (24 atoms, 4×4×4 k-mesh): from 32 s (bands at 19 k-points) to 4.7 min (bands at 551 k-points) on 16 vCPUs, summing to 38 min.", "BoltzTraP2, band interpolation and Boltzmann transport, 6 runs (24 atoms, 16 bands): from 4 s (85 irreducible k-points) to 30 s (1,652 irreducible k-points) on 4 vCPUs (Intel Xeon), summing to 55 s.", "Together these used 10 vCPU-hours."]}}